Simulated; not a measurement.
{"material": "P6₃/mmc WSe₂(0001) on P4/nmm AgLaOS(001)", "family": "junctions of semiconductors and insulators", "design": {"substrate": "AgLaOS", "film": "WSe2", "fit": 1}, "method": "One abrupt interface between two stoichiometric slabs in vacuum, at 0 K, with the film strained to the substrate. Each crystal was relaxed beforehand in r²SCAN+rVV10 in VASP. The learned potential PET-MAD ranked its faces and endings, and with D3 chose the arrangement, and but for a ferromagnet set the film's thinning and inner displacements and each slab's far face, which DFT holds as they are. r²SCAN+rVV10 in our DFT code (PAW, 480 eV, dipole correction) relaxed up to 6 Å on each side of the interface, and the same atoms of each slab alone, for up to three pairs of endings. The values are those of the pair with the highest work of separation less what its two cuts cost in the potential. Band edges are those of the unstrained bulk crystals in HSE06, plus any spin–orbit shift from r²SCAN in VASP, lined up by the atoms' potentials in each slab's middle, and followed to the interface along any field there.", "check_against_measurements": {"summary": "The valence offsets were compared with published measurements on 103 pairs, whatever face was measured, and the conduction offsets on 40, many of them derived from measured gaps. They were 0.91 and 0.93 eV off (root mean square). Half of the valence offsets were within 0.38 eV, but 19 missed by over 1 eV, and the worst by 3.9 eV. Sorted afterwards, those with a face that is said to be made neutral by a partly filled plane, or with a warning of a field, did no better than predicting no change, and those with a gap of over 6 eV were about 1.2 eV off. The work and the dipole are unchecked. About a fifth of the library was added after this comparison: most of its magnets, ordered alloys and semimetals, every crystal of over 24 atoms, and those with Pr, Nd or a noble gas.", "properties": {"valence offset": {"bar": "missed, with a mean error in a change of 0.92 eV, against a bar of 0.35 and 1.76 for predicting no change", "least_change_taken_as_resolved": "0.95 eV"}, "conduction offset": {"bar": "missed, with a mean error in a change of 0.70 eV, against a bar of 0.35 and 1.42 for predicting no change", "least_change_taken_as_resolved": "0.95 eV"}}}, "known_limit": "An outer plane is only partly filled on AgLaOS(001) (which keeps Ag of a plane of Ag₂). Such a face's bare levels may be far from a real surface's, and so may the line-up where the crystals hardly bond. The comparison with measurements didn't count these among its partly filled polar planes.", "warnings": ["Nothing tests whether the two crystals would react, or whether this interface could be grown. Other faces, endings or oxygen contents can give very different values."], "substrate": {"formula": "AgLaOS", "space_group": "P4/nmm", "lattice_lengths_A": [4.052, 4.052, 9.009], "face": "(001)", "cells_in_the_ending": 1, "outer_planes_before_relaxing": "Ag, S at 1.7 Å", "hse06_gap_eV": 2.39, "spin_orbit_coupling_included": true, "bare_ionisation_energy_eV": 4.84, "bare_electron_affinity_eV": 2.45}, "film": {"formula": "WSe2", "space_group": "P6_3/mmc", "lattice_lengths_A": [3.299, 3.299, 13.083], "face": "(0001)", "cells_in_the_ending": 1, "outer_planes_before_relaxing": "Se, W at 1.7 Å", "hse06_gap_eV": 1.42, "spin_orbit_coupling_included": true, "bare_ionisation_energy_eV": 5.22, "bare_electron_affinity_eV": 3.81}, "fit": "5 cells of WSe₂(0001) on 3 of AgLaOS(001), with [1-100] along [110], in 49.3 Å² and 108 atoms; the film is strained by +4.2% and +0.3% in the plane and −0.7% along its normal", "values": {"valence_offset_eV": -0.66, "conduction_offset_eV": -1.64, "work_of_separation_J_per_m2": 0.66, "shortest_distance_across_A": 2.55, "interface_dipole_eV": -0.28, "alignment": "staggered (type II), with the lower conduction edge in WSe₂ and the higher valence edge in AgLaOS"}, "standard_errors": {}, "definitions": {"valence_offset_eV": "The film's valence edge less the substrate's.", "conduction_offset_eV": "The film's conduction edge less the substrate's.", "work_of_separation_J_per_m2": "The energy to part the interface into two relaxed slabs, with the film still strained.", "shortest_distance_across_A": "The shortest distance between an atom of the substrate and one of the film.", "interface_dipole_eV": "How far joining raises the film's levels against the substrate's, from where a common vacuum level puts them."}, "search": ["the learned potential PET-MAD, with D3's dispersion, relaxed 32 placings, and has a work of separation of 0.85 J/m² for this one", "AgLaOS ends, before relaxing and in one cell of its face, in Ag, S at 1.7 Å", "WSe₂ ends, before relaxing and in one cell of its face, in Se, W at 1.7 Å"], "other_endings": [], "bonding": "shortest distance across 2.55 Å (Se–Ag, the film's atom first); contacts within 1.17 times their covalent radii and 0.7 Å of both atoms' shortest: Se–Ag 6.1 per nm² at 2.55–2.71 Å", "structure": {"cell_A": [[4.052, 4.052, 0.0], [-8.104, 4.052, 0.0], [0.0, 0.0, 56.0]], "symbols": "Ag S La O O La S Ag Ag S La O O La S Ag Ag S La O O La S Ag Ag S La O O La S Ag Ag S La O O La S Ag Ag S La O O La S Ag Se W Se Se W Se Se W Se Se W Se Se W Se Se W Se Se W Se Se W Se Se W Se Se W Se Se W Se Se W Se Se W Se Se W Se Se W Se Se W Se Se W Se Se W Se Se W Se Se W Se", "substrate_atoms": 48, "positions_from_the_learned_potential_A": [[-4.05, 4.05, 6.66], [-4.06, 6.07, 7.86], [-2.03, 4.05, 9.51], [-4.05, 4.05, 10.7], [-2.03, 6.08, 10.73], [-4.05, 6.08, 11.96], [-2.03, 4.05, 13.49], [-4.05, 4.05, 15.23], [-2.03, 6.08, 15.23], [-4.05, 6.08, 16.97], [-2.03, 4.05, 18.5], [-4.04, 4.05, 19.69], [-2.02, 6.08, 19.72], [-4.05, 6.08, 20.94], [-2.02, 4.05, 22.54], [-2.19, 6.1, 23.84], [-4.05, 8.1, 6.66], [-0.01, 2.02, 7.86], [-6.08, 4.05, 9.51], [4.05, 4.05, 10.7], [2.03, 2.03, 10.73], [-0.0, 2.03, 11.96], [-6.08, 4.05, 13.49], [0.0, 0.0, 15.23], [-6.08, 6.08, 15.23], [-0.0, 2.03, 16.97], [-6.08, 4.05, 18.5], [-8.1, 4.05, 19.68], [-6.08, 6.08, 19.7], [0.0, 2.03, 20.95], [-6.08, 4.06, 22.44], [-6.05, 6.07, 23.8], [0.0, 4.05, 6.66], [-0.01, 6.07, 7.86], [2.02, 4.05, 9.51], [-0.0, 4.05, 10.7], [-2.03, 2.03, 10.73], [-0.0, 6.08, 11.96], [2.03, 4.05, 13.49], [-0.0, 4.05, 15.23], [-2.03, 2.03, 15.23], [-0.0, 6.08, 16.97], [2.03, 4.05, 18.5], [0.0, 4.06, 19.69], [-2.03, 2.03, 19.73], [-4.05, 2.03, 20.97], [2.02, 4.04, 22.46], [-1.86, 2.01, 23.85], [-4.62, 7.44, 49.34], [-2.74, 6.89, 47.7], [-4.62, 7.44, 46.07], [-2.75, 6.86, 42.73], [-4.63, 7.41, 41.09], [-2.75, 6.86, 39.45], [-4.64, 7.42, 36.24], [-2.75, 6.87, 34.6], [-4.63, 7.42, 32.96], [-2.8, 6.81, 29.61], [-4.68, 7.37, 27.98], [-2.79, 6.79, 26.36], [-3.0, 1.76, 49.34], [-1.12, 1.21, 47.7], [-3.0, 1.76, 46.07], [-1.13, 1.19, 42.73], [-3.01, 1.74, 41.09], [-1.13, 1.19, 39.45], [-3.01, 1.74, 36.24], [-1.13, 1.19, 34.6], [-3.01, 1.74, 32.96], [-1.18, 1.14, 29.62], [-3.07, 1.69, 27.99], [-1.18, 1.16, 26.35], [0.24, 2.57, 49.34], [-5.98, 6.08, 47.7], [0.24, 2.58, 46.07], [-5.99, 6.05, 42.73], [0.23, 2.55, 41.09], [-5.99, 6.05, 39.45], [0.23, 2.55, 36.24], [-5.99, 6.06, 34.6], [0.23, 2.55, 32.96], [-6.04, 6.0, 29.61], [0.17, 2.52, 27.99], [-6.05, 5.99, 26.38], [-5.43, 4.2, 49.34], [-3.55, 3.65, 47.7], [-5.43, 4.2, 46.07], [-3.56, 3.62, 42.73], [-5.44, 4.17, 41.09], [-3.56, 3.62, 39.45], [-5.45, 4.17, 36.24], [-3.56, 3.62, 34.6], [-5.44, 4.17, 32.96], [-3.61, 3.57, 29.63], [-5.48, 4.1, 27.98], [-3.6, 3.56, 26.33], [-2.19, 5.01, 49.34], [-0.31, 4.46, 47.7], [-2.19, 5.01, 46.07], [-0.32, 4.43, 42.73], [-2.2, 4.98, 41.09], [-0.32, 4.43, 39.45], [-2.2, 4.98, 36.24], [-0.32, 4.43, 34.6], [-2.2, 4.98, 32.96], [-0.37, 4.38, 29.63], [-2.24, 4.91, 27.99], [-0.36, 4.39, 26.34]], "relaxed_positions_A": [[-4.05, 4.05, 6.66], [-4.06, 6.07, 7.86], [-2.03, 4.05, 9.51], [-4.05, 4.05, 10.7], [-2.03, 6.08, 10.73], [-4.05, 6.08, 11.96], [-2.03, 4.05, 13.49], [-4.05, 4.05, 15.23], [-2.03, 6.08, 15.23], [-4.05, 6.08, 16.97], [-2.03, 4.05, 18.5], [-4.05, 4.05, 19.72], [-2.02, 6.07, 19.75], [-4.06, 6.08, 20.95], [-2.02, 4.06, 22.67], [-2.16, 6.14, 23.87], [-4.05, 8.1, 6.66], [-0.01, 2.02, 7.86], [-6.08, 4.05, 9.51], [4.05, 4.05, 10.7], [2.03, 2.03, 10.73], [0.0, 2.03, 11.96], [-6.08, 4.05, 13.49], [0.0, 0.0, 15.23], [-6.08, 6.08, 15.23], [0.0, 2.03, 16.97], [-6.08, 4.05, 18.5], [-8.1, 4.05, 19.7], [-6.08, 6.08, 19.72], [0.01, 2.03, 20.95], [-6.07, 4.08, 22.49], [-6.08, 6.08, 23.86], [0.0, 4.05, 6.66], [-0.01, 6.07, 7.86], [2.02, 4.05, 9.51], [-0.0, 4.05, 10.7], [-2.03, 2.03, 10.73], [0.0, 6.08, 11.96], [2.03, 4.05, 13.49], [0.0, 4.05, 15.23], [-2.03, 2.03, 15.23], [0.0, 6.08, 16.97], [2.03, 4.05, 18.5], [-0.0, 4.06, 19.72], [-2.03, 2.03, 19.75], [-4.05, 2.03, 20.98], [2.03, 4.04, 22.52], [-1.85, 1.99, 23.9], [-4.65, 7.4, 49.28], [-2.77, 6.85, 47.64], [-4.65, 7.4, 46.01], [-2.78, 6.82, 42.67], [-4.66, 7.37, 41.03], [-2.78, 6.82, 39.39], [-4.67, 7.38, 36.18], [-2.78, 6.83, 34.54], [-4.66, 7.38, 32.9], [-2.8, 6.79, 29.66], [-4.68, 7.36, 28.03], [-2.8, 6.79, 26.39], [-3.03, 1.72, 49.28], [-1.15, 1.17, 47.64], [-3.03, 1.72, 46.01], [-1.16, 1.15, 42.67], [-3.04, 1.7, 41.03], [-1.16, 1.15, 39.39], [-3.04, 1.7, 36.18], [-1.16, 1.15, 34.54], [-3.04, 1.7, 32.9], [-1.19, 1.13, 29.67], [-3.08, 1.68, 28.03], [-1.19, 1.15, 26.39], [0.21, 2.53, 49.28], [-6.01, 6.04, 47.64], [0.21, 2.54, 46.01], [-6.02, 6.01, 42.67], [0.2, 2.51, 41.03], [-6.02, 6.01, 39.39], [0.2, 2.51, 36.18], [-6.02, 6.02, 34.54], [0.2, 2.51, 32.9], [-6.04, 5.99, 29.66], [0.17, 2.51, 28.04], [-6.05, 5.99, 26.41], [-5.46, 4.16, 49.28], [-3.58, 3.61, 47.64], [-5.46, 4.16, 46.01], [-3.59, 3.58, 42.67], [-5.47, 4.13, 41.03], [-3.59, 3.58, 39.39], [-5.48, 4.13, 36.18], [-3.59, 3.58, 34.54], [-5.47, 4.13, 32.9], [-3.62, 3.56, 29.67], [-5.48, 4.1, 28.03], [-3.62, 3.56, 26.37], [-2.22, 4.97, 49.28], [-0.34, 4.42, 47.64], [-2.22, 4.97, 46.01], [-0.35, 4.39, 42.67], [-2.23, 4.94, 41.03], [-0.35, 4.39, 39.39], [-2.23, 4.94, 36.18], [-0.35, 4.39, 34.54], [-2.23, 4.94, 32.9], [-0.38, 4.38, 29.68], [-2.25, 4.9, 28.03], [-0.37, 4.37, 26.37]], "largest_force_eV_per_A": 0.019}, "run_times": ["structure search with the learned potential PET-MAD and D3 (108 atoms): 78 s on 16 vCPUs (Intel Xeon).", "r²SCAN+rVV10 potentials and edges of a bulk crystal in our DFT code, 2 runs (6 to 8 atoms): 6 to 13 s each on 16 vCPUs (AMD EPYC, Intel Xeon).", "HSE06 band edges of a bulk crystal in our DFT code, 2 runs (6 to 8 atoms): 15 to 17 s each on 16 vCPUs (AMD EPYC, Intel Xeon).", "r²SCAN+rVV10 relaxation of a slab in our DFT code, 3 runs (48 to 108 atoms): 54 to 924 s each on 16 vCPUs (AMD EPYC, Intel Xeon).", "r²SCAN+rVV10 single point of a slab in our DFT code, 3 runs (48 to 108 atoms): 29 to 392 s each on 16 vCPUs (AMD EPYC, Intel Xeon)."]}